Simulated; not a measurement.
{"property": "segregation of a dopant, solute or vacancy to a planar fault", "host": "ZnTe", "host_structure": "zinc-blende", "fault": "intrinsic stacking fault on (1 1 1)", "guest": "Li on a site of Zn, at a charge of −1", "series": ["Guests on sites of Zn at the intrinsic stacking fault on (1 1 1) in zinc-blende ZnTe"], "definition": "A segregation energy is that of the cell with the guest at a site, less that with it at the reference, 13.7 Å from the fault's middle. A negative one means that the fault binds the guest. The cell has a uniform background of opposite charge, and no free carriers. The record is for this charge alone, which needn't be the stable one. The fault is polar: in r²SCAN an electron's potential energy steps by −0.018 eV across it, as the height rises towards the cation face. So a negative guest lies 0.018 eV higher anywhere below the fault, until free carriers screen the step. Its energies are shifted to count from the crystal on the other side, with the repeated cell's own field taken out. Every method takes r²SCAN's step, so they agree more than they otherwise would.", "method": "r²SCAN, with plane waves and PAW, in a fixed periodic cell of 192 sites, in which the faults lie 28 Å apart and the guest 15.0 Å from its images. The learned potential PET-MAD, which knows no charge, relaxed 20 starts, with the guest or its neighbours pushed off each site. r²SCAN relaxed every atom, from each ideal site, shaken and without symmetry. The plane waves faded out smoothly about a cutoff of 360 eV, with Gaussian smearing of 0.01 eV, and energies are taken to zero width. The k-mesh was 2×2×1, shifted off Γ. The DFT code's search for lower electronic states ran on each final structure, and included magnetic ones. HSE06 and PBEsol repeated the main sites as single points on r²SCAN's structures, at 300 and 300 eV. The structures were scaled by 0.992 for PBEsol, which brings the pure host to that functional's own volume. There is no spin–orbit coupling, and no vibration or temperature. Neighbours are listed out to 3.23 Å, or to 1.22 times the nearest one's distance if that is more.", "known_errors": "No segregation energy has been checked against a measurement. Wider or longer cells moved ten guests' energies by 0.003 eV (3%) on average, and at most by 0.019. A search with about three times the starts, and harder shakes, changed one of 32 cases drawn at random by over 0.01 eV: an interstitial H, by 0.08. None of those guests had a lone pair.", "segregation_energy_on_the_site_nearest_the_fault's_middle_eV": {"r2SCAN": 0.0, "HSE06": 0.003, "PBEsol": 0.0}, "agreement": "Every method is within 0.01 of zero.", "sites": [{"height_ang": 0.45, "segregation_energy_eV": {"r2SCAN": 0.0, "HSE06": 0.003, "PBEsol": 0.0}, "r2SCAN": {"without_the_guest": {"stacking": "hexagonal", "neighbours_ang": "4 Te at 2.652", "bader_charge_e": 0.61}, "neighbours_ang": "3 Te at 2.685, 1 Te at 2.691", "move_off_the_site_ang": 0.0, "bader_charge_e": 0.87, "gap_on_a_mesh_that_misses_the_band_edges_eV": 2.34}}, {"height_ang": -3.1, "segregation_energy_eV": {"r2SCAN": 0.007, "HSE06": 0.009, "PBEsol": 0.009}, "r2SCAN": {"without_the_guest": {"stacking": "hexagonal", "neighbours_ang": "3 Te at 2.649, 1 Te at 2.656", "bader_charge_e": 0.61}, "neighbours_ang": "3 Te at 2.678, 1 Te at 2.685", "move_off_the_site_ang": 0.01, "bader_charge_e": 0.86, "gap_on_a_mesh_that_misses_the_band_edges_eV": 2.35}}, {"height_ang": 3.99, "segregation_energy_eV": {"r2SCAN": 0.002}, "r2SCAN": {"without_the_guest": {"stacking": "cubic", "neighbours_ang": "4 Te at 2.648", "bader_charge_e": 0.61}, "neighbours_ang": "4 Te at 2.679", "move_off_the_site_ang": 0.01, "bader_charge_e": 0.86, "gap_on_a_mesh_that_misses_the_band_edges_eV": 2.35}}, {"height_ang": 11.05, "segregation_energy_eV": {"r2SCAN": 0.0}, "r2SCAN": {"without_the_guest": {"stacking": "cubic", "neighbours_ang": "4 Te at 2.648", "bader_charge_e": 0.61}, "neighbours_ang": "4 Te at 2.675", "move_off_the_site_ang": 0.0, "bader_charge_e": 0.86, "gap_on_a_mesh_that_misses_the_band_edges_eV": 2.39}}, {"height_ang": -13.7, "role": "the reference", "stands_at_eV": 0.018, "r2SCAN": {"without_the_guest": {"stacking": "cubic", "neighbours_ang": "4 Te at 2.648", "bader_charge_e": 0.61}, "neighbours_ang": "4 Te at 2.675", "move_off_the_site_ang": 0.0, "bader_charge_e": 0.86, "gap_on_a_mesh_that_misses_the_band_edges_eV": 2.39}}], "clean_fault_r2SCAN": {"energy_mJ_per_m2": 22.3, "expansion_along_the_normal_ang": 0.034, "volume_for_each_site_ang3": 28.61}, "perfect_crystal_r2SCAN": {"space_group": "F-43m (216)", "unstrained_cell_to_which_the_indices_refer": {"a_ang": 6.114, "b_ang": 6.114, "c_ang": 6.114, "alpha": 90.0, "beta": 90.0, "gamma": 90.0}, "bulk_modulus_at_fixed_shape_and_sites_GPa": 50, "unstrained_gap_eV": 1.8}, "structures_r2SCAN": {"about": "The atoms are those nearest the guest, in Å from it, with z along the fault's normal.", "cell_ang": [[12.97, -7.488, 0.0], [0.0, 14.977, 0.0], [0.0, 0.0, 28.275]], "at_a_height_of_0.45_ang": ["Li 0.000 0.000 0.000", "Te -2.188 -1.263 -0.906", "Te 0.000 2.527 -0.906", "Te 2.189 -1.263 -0.906", "Te 0.000 0.000 2.691", "Zn 2.188 -3.717 -0.028", "Zn 2.125 3.754 -0.028", "Zn 4.313 -0.036 -0.028", "Zn -2.189 -3.717 -0.029", "Zn -4.313 -0.036 -0.029", "Zn -2.125 3.754 -0.028", "Zn -2.130 -1.229 3.551", "Zn 0.001 2.460 3.551", "Zn 2.131 -1.229 3.551", "Zn -2.179 -1.258 -3.516", "Zn 2.179 -1.258 -3.516", "Zn 0.000 2.517 -3.516", "Te 0.000 0.000 -4.413"], "at_the_reference": ["Li 0.000 0.000 0.000", "Te 2.182 1.260 -0.896", "Te 0.000 -2.519 -0.896", "Te -2.182 1.259 -0.896", "Te 0.000 0.000 2.677", "Zn -2.130 -1.230 3.535", "Zn 2.130 -1.230 3.535", "Zn 0.000 2.459 3.535", "Zn 2.185 3.716 -0.031", "Zn 4.311 0.035 -0.031", "Zn -2.125 -3.751 -0.031", "Zn 2.125 -3.751 -0.030", "Zn -4.311 0.035 -0.031", "Zn -2.186 3.716 -0.031", "Zn 2.185 1.261 -3.499", "Zn 0.000 -2.523 -3.499", "Zn -2.186 1.262 -3.499"]}, "run_times": ["r²SCAN relaxation of the perfect crystal, in the DFT code (2 atoms): 9 s on 8 vCPUs (AMD EPYC).", "r²SCAN relaxation of a fault, with single points of it and of the perfect crystal, in the DFT code, 2 runs (16 to 28 atoms): 59 to 115 s each on 16 vCPUs (AMD EPYC).", "a search of a guest's sites and forms on the learned potential PET-MAD (192 atoms): 103 s on 16 vCPUs (AMD EPYC).", "r²SCAN runs of the wide cell without a guest, in the DFT code, 2 runs (192 atoms): 238 to 347 s each on 16 vCPUs (Intel Xeon).", "r²SCAN relaxation and single point of a guest at one site, in the DFT code, 5 runs (192 atoms): 560 to 1,948 s each on 16 vCPUs (AMD EPYC, Intel Xeon).", "HSE06 single points on r²SCAN's structures, in the DFT code (192 atoms): 84 s on one H100.", "PBEsol search for the perfect crystal's volume, in the DFT code (2 atoms): 5 s on 8 vCPUs (AMD EPYC).", "PBEsol single points on r²SCAN's structures, in the DFT code, 3 runs (192 atoms): 196 to 736 s each on 16 vCPUs (AMD EPYC, AMD EPYC 9755, Intel Xeon)."]}